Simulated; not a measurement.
{"series": "Wet etching by OH⁻, with 3 further water molecules: Si–GeH₃, with H or GeH₃ on the centre", "what_changes": "the number of GeH₃ groups on the centre", "about": "These values are gathered from the members' own records, and the series may have further members that aren't given here. A pair of members is compared in the methods that have both. The methods disagree on it if two put it in opposite orders, each by more than any stated margin, and it's otherwise too close to tell if one is within that margin. Signs are counted likewise. A percentage is null where the mean size is within the margin. Agreement between methods doesn't show that they're right.", "quantities": [{"quantity": "the free-energy barrier at 25 °C, in kJ/mol, as the largest rise from the separate reactants, their complex or an intermediate", "methods_and_checks": ["Each cluster is a free molecule, whose name gives the bond that breaks after a dash, or as atoms 1 and 2 of its SMILES, and one step's rate isn't a film's etch rate. The functionals' values are def2-TZVPD single points by PySCF 2.15.1, in SMD water unless another continuum is named, on B3LYP-D4's structures, which a learned potential proposed, and with B3LYP-D4's vibrations. Any CCSD(T) is Psi4 1.11's DLPNO, with MP2's correction to the basis limit and ωB97M-V's solvation. The separate reactants are the cluster alone, and the etchant with its waters, each at 1 mol/L but for water, which is pure. Every method's barrier is along the path whose top is the lowest found by ωB97M-V, though it may start from a minimum beside that path, and every method's highest free energy is on that same path, which needn't be the lowest by the other methods. These calculations missed their check against measurements. ωB97M-V's barriers are 13 kJ/mol (17%) off on average for molecules in water, and order 49 of 53 clearly different pairs rightly, but its differences are about as far off as the measured ones are large. Against films' etch rates it's 27 kJ/mol (30%) off for Si, Ge and their compounds, and 44 (54%) too low for metals' oxides. It orders only 24 of 35 clear pairs of films rightly, and wrongly makes nitride faster than silica in dilute HF, and Ge slower than Si in H₂O₂.", "Water's own path also runs in such a bath, so a barrier above water's doesn't mean that this etchant slows the step."], "members": [{"member": "SiH₃–GeH₃", "note": "Associative.", "ωB97M-V": 52.7, "PBE0-D3(BJ)": 55.5, "r²SCAN-D4": 51.6, "LC-ωPBE-D3(BJ)": 58.7, "CCSD(T)": 58.2, "ωB97M-V in C-PCM": 45.9}, {"member": "SiH₂(GeH₃)–GeH₃", "note": "Associative.", "ωB97M-V": 51.8, "PBE0-D3(BJ)": 55.9, "r²SCAN-D4": 51.5, "LC-ωPBE-D3(BJ)": 58.8, "CCSD(T)": 58.9, "ωB97M-V in C-PCM": 44.1}, {"member": "SiH(GeH₃)₂–GeH₃", "note": "Associative.", "ωB97M-V": 54.6, "PBE0-D3(BJ)": 60.9, "r²SCAN-D4": 55.2, "LC-ωPBE-D3(BJ)": 64.9, "ωB97M-V in C-PCM": 43.5}, {"member": "Si(GeH₃)₃–GeH₃", "note": "Associative.", "ωB97M-V": 55.5, "PBE0-D3(BJ)": 68.4, "r²SCAN-D4": 63.7, "LC-ωPBE-D3(BJ)": 74.1, "ωB97M-V in C-PCM": 58.2}], "agreement": {"margin": 4.0, "all methods": {"on_each_member's_sign": {"agree": 4, "disagree": 0}, "on_each_pair's_order": {"agree": 0, "disagree": 0, "too_close_to_tell": 6}}, "PBE0-D3(BJ) against ωB97M-V": {"on_each_member's_sign": {"agree": 4, "disagree": 0}, "on_each_pair's_order": {"agree": 0, "disagree": 0, "too_close_to_tell": 6}, "mean_difference": 6.53, "mean_absolute_difference_as_percent_of_the_mean_size": 12.2, "mean_absolute_difference_in_changes_between_members_as_percent_of_their_mean_size": null}, "r²SCAN-D4 against ωB97M-V": {"on_each_member's_sign": {"agree": 4, "disagree": 0}, "on_each_pair's_order": {"agree": 0, "disagree": 0, "too_close_to_tell": 6}, "mean_difference": 1.85, "mean_absolute_difference_as_percent_of_the_mean_size": 4.8, "mean_absolute_difference_in_changes_between_members_as_percent_of_their_mean_size": null}, "LC-ωPBE-D3(BJ) against ωB97M-V": {"on_each_member's_sign": {"agree": 4, "disagree": 0}, "on_each_pair's_order": {"agree": 0, "disagree": 0, "too_close_to_tell": 6}, "mean_difference": 10.5, "mean_absolute_difference_as_percent_of_the_mean_size": 19.5, "mean_absolute_difference_in_changes_between_members_as_percent_of_their_mean_size": null}, "ωB97M-V in C-PCM against ωB97M-V": {"on_each_member's_sign": {"agree": 4, "disagree": 0}, "on_each_pair's_order": {"agree": 0, "disagree": 0, "too_close_to_tell": 6}, "mean_difference": -5.72, "mean_absolute_difference_as_percent_of_the_mean_size": 13.2, "mean_absolute_difference_in_changes_between_members_as_percent_of_their_mean_size": null}, "CCSD(T) against ωB97M-V": {"on_each_member's_sign": {"agree": 2, "disagree": 0}, "on_each_pair's_order": {"agree": 0, "disagree": 0, "too_close_to_tell": 1}, "mean_difference": 6.3, "mean_absolute_difference_as_percent_of_the_mean_size": 12.1, "mean_absolute_difference_in_changes_between_members_as_percent_of_their_mean_size": null}}}, {"quantity": "the path's highest free energy above the separate reactants at 25 °C, in kJ/mol", "methods_and_checks": ["Each cluster is a free molecule, whose name gives the bond that breaks after a dash, or as atoms 1 and 2 of its SMILES, and one step's rate isn't a film's etch rate. The functionals' values are def2-TZVPD single points by PySCF 2.15.1, in SMD water unless another continuum is named, on B3LYP-D4's structures, which a learned potential proposed, and with B3LYP-D4's vibrations. Any CCSD(T) is Psi4 1.11's DLPNO, with MP2's correction to the basis limit and ωB97M-V's solvation. The separate reactants are the cluster alone, and the etchant with its waters, each at 1 mol/L but for water, which is pure. Every method's barrier is along the path whose top is the lowest found by ωB97M-V, though it may start from a minimum beside that path, and every method's highest free energy is on that same path, which needn't be the lowest by the other methods. These calculations missed their check against measurements. ωB97M-V's barriers are 13 kJ/mol (17%) off on average for molecules in water, and order 49 of 53 clearly different pairs rightly, but its differences are about as far off as the measured ones are large. Against films' etch rates it's 27 kJ/mol (30%) off for Si, Ge and their compounds, and 44 (54%) too low for metals' oxides. It orders only 24 of 35 clear pairs of films rightly, and wrongly makes nitride faster than silica in dilute HF, and Ge slower than Si in H₂O₂.", "Water's own path also runs in such a bath, so a barrier above water's doesn't mean that this etchant slows the step."], "members": [{"member": "SiH₃–GeH₃", "ωB97M-V": 52.7, "PBE0-D3(BJ)": 55.5, "r²SCAN-D4": 51.6, "LC-ωPBE-D3(BJ)": 58.7, "CCSD(T)": 58.2, "ωB97M-V in C-PCM": 45.9}, {"member": "SiH₂(GeH₃)–GeH₃", "ωB97M-V": 51.8, "PBE0-D3(BJ)": 55.9, "r²SCAN-D4": 51.5, "LC-ωPBE-D3(BJ)": 58.8, "CCSD(T)": 58.9, "ωB97M-V in C-PCM": 44.1}, {"member": "SiH(GeH₃)₂–GeH₃", "ωB97M-V": 54.6, "PBE0-D3(BJ)": 60.9, "r²SCAN-D4": 55.2, "LC-ωPBE-D3(BJ)": 64.9, "ωB97M-V in C-PCM": 43.5}, {"member": "Si(GeH₃)₃–GeH₃", "ωB97M-V": 55.5, "PBE0-D3(BJ)": 68.4, "r²SCAN-D4": 63.7, "LC-ωPBE-D3(BJ)": 74.1, "ωB97M-V in C-PCM": 58.2}], "agreement": {"margin": 4.0, "all methods": {"on_each_member's_sign": {"agree": 4, "disagree": 0}, "on_each_pair's_order": {"agree": 0, "disagree": 0, "too_close_to_tell": 6}}, "PBE0-D3(BJ) against ωB97M-V": {"on_each_member's_sign": {"agree": 4, "disagree": 0}, "on_each_pair's_order": {"agree": 0, "disagree": 0, "too_close_to_tell": 6}, "mean_difference": 6.53, "mean_absolute_difference_as_percent_of_the_mean_size": 12.2, "mean_absolute_difference_in_changes_between_members_as_percent_of_their_mean_size": null}, "r²SCAN-D4 against ωB97M-V": {"on_each_member's_sign": {"agree": 4, "disagree": 0}, "on_each_pair's_order": {"agree": 0, "disagree": 0, "too_close_to_tell": 6}, "mean_difference": 1.85, "mean_absolute_difference_as_percent_of_the_mean_size": 4.8, "mean_absolute_difference_in_changes_between_members_as_percent_of_their_mean_size": null}, "LC-ωPBE-D3(BJ) against ωB97M-V": {"on_each_member's_sign": {"agree": 4, "disagree": 0}, "on_each_pair's_order": {"agree": 0, "disagree": 0, "too_close_to_tell": 6}, "mean_difference": 10.5, "mean_absolute_difference_as_percent_of_the_mean_size": 19.5, "mean_absolute_difference_in_changes_between_members_as_percent_of_their_mean_size": null}, "ωB97M-V in C-PCM against ωB97M-V": {"on_each_member's_sign": {"agree": 4, "disagree": 0}, "on_each_pair's_order": {"agree": 0, "disagree": 0, "too_close_to_tell": 6}, "mean_difference": -5.72, "mean_absolute_difference_as_percent_of_the_mean_size": 13.2, "mean_absolute_difference_in_changes_between_members_as_percent_of_their_mean_size": null}, "CCSD(T) against ωB97M-V": {"on_each_member's_sign": {"agree": 2, "disagree": 0}, "on_each_pair's_order": {"agree": 0, "disagree": 0, "too_close_to_tell": 1}, "mean_difference": 6.3, "mean_absolute_difference_as_percent_of_the_mean_size": 12.1, "mean_absolute_difference_in_changes_between_members_as_percent_of_their_mean_size": null}}}]}